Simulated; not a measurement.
{"series": "Local modes of Sb_Si–F_i(0) across hosts", "what_changes": "the host", "about": "These values are gathered from the members' own records, and the series may have further members that aren't given here. A pair of members is compared in the methods that have both. The methods disagree on it if two put it in opposite orders, each by more than any stated margin, and it's otherwise too close to tell if one is within that margin. Signs are counted likewise. A percentage is null where the mean size is within the margin. Agreement between methods doesn't show that they're right.", "quantities": [{"quantity": "the harmonic wavenumber of the highest local vibrational mode of the defect's light atoms and their neighbours, in cm⁻¹", "methods_and_checks": ["Plane-wave PAW DFT in VASP, by finite displacements, in cells of 64 to 224 sites. Each method relaxes the defect itself, on one fixed lattice. A mode counts as local only outside the host's phonon bands, so a defect with none may still vibrate faster than one whose mode lies in a gap between them. Another method's value is for the mode that is highest in r²SCAN, though it may not be that method's own highest. It's r²SCAN's value times their ratio, which may be from a smaller cell or fewer k-points. A small v is a vacancy. For modes of heavier atoms, r²SCAN passed a check against 45 measured lines in semiconductors, with none in an oxide. It found no mode for one. Its harmonic values of the rest were 2.0% off on average and 9% at worst, and its changes between defects in one host were 8% off, with the right sign in 269 of the 270 that were over 3%. HSE06 was about 2% off, and PBEsol and RPBE 3 to 4% too low."], "members": [{"member": "SiGe, ordered as zinc blende (the real alloy is random)", "note": "In r²SCAN it lies 3% above the host's phonon bands. It's mostly a motion of the atoms about the light ones.", "r²SCAN": 427.0, "HSE06": 435.0, "PBEsol": 418.0, "RPBE": 424.0}, {"member": "silicon", "note": "In r²SCAN it lies 2% above the host's phonon bands. The light atom with the largest share is F (38%), which is nearest to Si at 1.75 Å.", "r²SCAN": 529.0, "HSE06": 531.0, "PBEsol": 504.0}], "agreement": {"margin": 10.0, "all methods": {"on_each_member's_sign": {"agree": 2, "disagree": 0}, "on_each_pair's_order": {"agree": 1, "disagree": 0}}, "HSE06 against r²SCAN": {"on_each_member's_sign": {"agree": 2, "disagree": 0}, "on_each_pair's_order": {"agree": 1, "disagree": 0}, "mean_difference": 5.0, "mean_absolute_difference_as_percent_of_the_mean_size": 1.0, "mean_absolute_difference_in_changes_between_members_as_percent_of_their_mean_size": 5.9}, "PBEsol against r²SCAN": {"on_each_member's_sign": {"agree": 2, "disagree": 0}, "on_each_pair's_order": {"agree": 1, "disagree": 0}, "mean_difference": -17.0, "mean_absolute_difference_as_percent_of_the_mean_size": 3.6, "mean_absolute_difference_in_changes_between_members_as_percent_of_their_mean_size": 15.7}}}]}